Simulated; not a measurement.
{"reaction": "Cu(hfac)(vtms) + H → Cu(Si(CH2)(CH3)2(CHCH2))(hfac) + H2", "what": "Abstraction in the gas: H takes H from C.", "abbreviations": {"vtms": "vinyltrimethylsilane, SiC5H12", "hfac": "hexafluoroacetylacetonate, C5HO2F6"}, "about": "One reaction of two uncharged molecules in the gas. The first is a precursor for atomic layer or chemical vapour deposition, a fragment of one or the product of its earlier exchanges, and the other a co-reactant, etchant, by-product or radical that it may meet. Such reactions run where doses overlap, and are only analogues of those on a surface. The reaction was listed by rule, so the same pair may react faster in another way, and its molecules may never have been made. Each is taken as a monomer, though some, such as BH3 and many of Al's, dimerise. Formulas show which atoms are joined, and no multiple bonds.", "method": {"program": "PySCF 2.15.1, in Gaussian basis sets with density fitting. Elements beyond Kr have scalar-relativistic core potentials, and lighter ones no relativity.", "search": "The learned potential OrbMol-v2 searched each molecule's shapes, conformers and spins. It sought the path from random guesses with the bonds half made, and by drawing the free molecules together, and followed each saddle down on both sides. Isomers of one complex are taken to interconvert freely.", "structures": "The lowest few forms of each molecule and the lowest path's saddles were relaxed in ωB97X-D3(BJ), in def2-TZVP with def2-SVP on C and H. So were that path's intermediates, and the reactants' complex and the deepest one where the potential binds them by over 34 kJ/mol, in one whole spin. That functional also gave the harmonic vibrations (by finite differences), the dipoles, the Mayer bond orders and the Hirshfeld charges, whose free atoms are spherical, spin-restricted Hartree–Fock ones.", "energies": "Single points on those structures in def2-TZVPD, with no counterpoise correction. ωB97M-V is the main method, and each molecule has the spin that is lowest in it. Open shells are unrestricted, and so is a singlet saddle, pair's complex or molecule with a partly filled d shell, where ωB97X-D3(BJ) finds that lower. Those states were tested for stability only in that functional, from which the others start. The d⁰ molecules of Cr, Ru and Os were tested too, unless a doubt says otherwise, but are taken as open shells only where all four functionals prefer that by 8 kJ/mol or more, since exact exchange favours it. Other singlet molecules are restricted and untested. r²SCAN has no exact exchange, and usually puts barriers too low. Spin–orbit coupling is left out, but for the levels of free O, OH and halogen atoms, which are from separate first-order PBE0 runs in our DFT code.", "thermal_terms": "Ideal gases at 1 bar, of rigid rotors with unscaled harmonic vibrations, each in one conformer. The entropy of modes under about 100 cm⁻¹ is damped by Grimme's formula. All the methods share these terms.", "rates": "Transition-state theory from the free reactants over each saddle, with Eckart's tunnelling. That is in series with their meeting, as hard spheres 5 Å across, and with the products' parting, by detailed balance with such a meeting (or for a single product, with its falling apart at kT/h). They're forward rates, in the limit of high pressure, with any complex in a steady state. An error of 10 kJ/mol changes one eightfold at 300 °C. The shared entropies' error can be tenfold too, and isn't in the spread."}, "known_errors": ["Against measurements on small molecules, ωB97M-V missed three of our five marks. Its reaction enthalpies are off by 7 kJ/mol on average (8%) in 27 cases with no transition metal, which passed, and by 20 (24%) in 14 with one, which missed. Its 16 rates of abstraction are off threefold on average, which passed. Its 12 other rates are off twentyfold, and their changes between like cases by 106%, which missed. The worst are its only two of transition metals: Ti(NMe2)4 with NH3 is ten million times too slow, for no known reason, and Fe(CO)4 with H2, which changes spin, 20,000 times too fast. Its 20 activation energies are off by 7 kJ/mol (42%), which missed. In that order CCSD(T), which lacks that Ti case, is off by 6%, 16%, elevenfold, eightfold and 21%. Four more cases have no calculated rate. Nearly all the rates are of silanes and germanes, and none is of Mo, W, Ru, Rh or Ir, nor of an exchange between centres, a silylation, an addition to an oxo or a transfer of O.", "In 47 random cases with a rate, most of them small, a separate search from other random starts gave one over ten times higher in 1 (2%), by 300,000 times, and over ten times lower in 2.", "DFT refines only the potential's lowest saddle for a stage, unless that fails. "], "molecules": {"Cu(hfac)(vtms)": {"spin": "singlet", "reacting_bonds": ["C–H 1.10 Å, order 0.92"], "charges_e": ["Cu +0.46", "C -0.23"], "dipole_D": 4.08, "symmetry_number": 1}, "H": {"spin": "doublet", "dipole_D": 0.0, "symmetry_number": 1}, "Cu(Si(CH2)(CH3)2(CHCH2))(hfac)": {"spin": "doublet", "charges_e": ["Cu +0.54"], "dipole_D": 3.84, "symmetry_number": 1}, "H2": {"spin": "singlet", "reacting_bonds": ["H–H 0.76 Å, order 1.00"], "dipole_D": 0.0, "symmetry_number": 2}}, "reaction_enthalpy_at_298_K_kJ_mol": {"ωB97M-V": -7.1, "PW6B95-D3(BJ)": -15.0, "PBE0-D3(BJ)": -2.5, "r²SCAN-D4": -16.1, "range": "13.6 kJ/mol, 134% of their mean size", "signs": "agree"}, "of_which_zero_point_kJ_mol": -6.4, "reaction_entropy_at_298_K_J_mol_K": 22.6, "ωB97M-V_reaction_free_energy_at_1_bar_kJ_mol": {"100 °C": -15.6, "200 °C": -18.1, "300 °C": -20.6, "400 °C": -23.1}, "paths": [{"whole_spin": "doublet", "tries": 224, "path": "The lowest found. A lower one may exist.", "stages": [{"saddle_between": "the reactants' complex and the products' complex, by descents on the potential, whose saddle is like this one", "imaginary_mode_cm-1": "1443i", "enthalpy_over_the_free_reactants_at_298_K_kJ_mol": {"ωB97M-V": 37.4, "PW6B95-D3(BJ)": 28.5, "PBE0-D3(BJ)": 24.5, "r²SCAN-D4": 7.6, "range": "29.8 kJ/mol, 122% of their mean size", "signs": "agree"}, "of_which_zero_point_kJ_mol": -6.0, "entropy_at_298_K_J_mol_K": -90.4, "parting": ["C–H 1.37 Å, order 0.44"], "forming": ["H–H 0.94 Å, order 0.52"], "charge_on_the_first_reactants_atoms_e": 0.02, "spin_on_them": 0.59, "structure_Å": "Cu 0.00 0.00 0.00; C -1.95 0.40 -0.38; H -2.42 0.79 0.53; H -2.33 -0.57 -0.74; C -1.13 1.18 -1.18; H -0.96 2.22 -0.84; Si -0.56 0.71 -2.91; C -0.31 -1.14 -2.97; H -1.21 -1.70 -2.67; H 0.52 -1.46 -2.32; H -0.06 -1.45 -4.00; C 1.01 1.63 -3.30; H 1.36 1.38 -4.31; H 0.85 2.72 -3.25; H 1.80 1.36 -2.58; C -1.90 1.18 -4.12; H -2.84 0.63 -4.08; H -2.06 2.25 -4.30; H -1.39 0.78 -5.34; O 1.93 0.24 -0.30; C 2.80 -0.45 0.30; C 2.62 -1.45 1.26; H 3.49 -1.94 1.68; C 1.34 -1.84 1.71; O 0.22 -1.41 1.35; C 1.25 -2.96 2.78; F 0.59 -2.51 3.86; F 0.57 -4.01 2.28; F 2.45 -3.40 3.18; C 4.24 -0.09 -0.13; F 4.38 -0.27 -1.45; F 4.50 1.20 0.14; F 5.18 -0.83 0.49; H -1.08 0.51 -6.18"}], "lowest_complexes_found": [{"what": "the reactants' complex", "enthalpy_over_the_free_reactants_at_298_K_kJ_mol": {"ωB97M-V": -54.3, "PW6B95-D3(BJ)": -53.2, "PBE0-D3(BJ)": -46.7, "r²SCAN-D4": -53.4, "range": "7.6 kJ/mol, 15% of their mean size", "signs": "agree"}, "entropy_at_298_K_J_mol_K": -91.3, "parting": ["C–H 1.10 Å, order 0.92"], "forming": ["H–H 2.52 Å, order 0.00"], "other_bonds_between_the_two": ["Cu–H 1.52 Å, order 0.89"], "charge_on_the_first_reactants_atoms_e": 0.17, "spin_on_them": 0.78}]}], "rates": {"°C": [100, 200, 300, 400], "log10_rate_constant_cm3_per_molecule_and_s": {"ωB97M-V": [-15.8, -14.7, -14.0, -13.5], "PW6B95-D3(BJ)": [-14.5, -13.8, -13.2, -12.8], "PBE0-D3(BJ)": [-14.0, -13.3, -12.8, -12.5], "r²SCAN-D4": [-11.7, -11.5, -11.3, -11.2], "range": [4.1, 3.2, 2.7, 2.3]}, "ωB97M-V_log10_chance_per_collision": [-7.1, -6.1, -5.5, -5.0], "ωB97M-V_limited_at_300_°C_by": "a saddle", "ωB97M-V_tunnelling_factor_at_the_highest_saddle": [4.4, 2.4, 1.8, 1.6]}, "run_times": ["search over shapes, conformers and spins, with the learned potential OrbMol-v2, 2 runs (32 to 33 atoms): 151 to 184 s each on 16 vCPUs (AMD EPYC).", "ωB97X-D3(BJ) relaxations and vibrations, and single points in four functionals, in PySCF, 2 runs (32 to 33 atoms): 8,057 to 17,682 s each on 32 vCPUs (AMD EPYC, Intel Xeon).", "ωB97X-D3(BJ) relaxations and vibrations, and single points in four functionals, in PySCF, 2 runs (1 to 2 atoms): 3 to 8 s each on 4 vCPUs (AMD EPYC).", "search over shapes, conformers and spins, with the learned potential OrbMol-v2 (2 atoms): 12 s on 4 vCPUs (Intel Xeon).", "search for a reaction's path, with the learned potential OrbMol-v2, 2 runs (34 atoms): 926 to 1,529 s each on 16 vCPUs (AMD EPYC, Intel Xeon).", "ωB97X-D3(BJ) saddle search and vibrations, and single points in four functionals, in PySCF (34 atoms): 14,151 s on 32 vCPUs (AMD EPYC).", "ωB97X-D3(BJ) relaxation of a complex, its vibrations, and single points in four functionals, in PySCF (34 atoms): 18,817 s on 32 vCPUs (Intel Xeon)."]}